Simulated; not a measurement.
{"material": "amorphous Si₈₁Ta₁₄Ti₅ oxide", "family": "silicate, aluminate and oxynitride glasses", "design": {"Al": 0, "Mg": 0, "Sr": 0, "La": 0, "Y": 0, "Sc": 0, "Ta": 14, "Ti": 5, "nitrogen": 0}, "nominal_atomic_percent": {"Si": 26.38, "Ta": 4.56, "Ti": 1.63, "O": 67.43}, "method": "One small cell of this glass, which a learned potential quenched from the melt. r²SCAN in the DFT code relaxed the atoms without spin, in a cell whose volume the potential had set, and HSE06 was run on the result. A gap lies between a cell's highest filled and lowest empty levels at Γ, so tail and defect states count. The formation energy is from the elements' crystals and O₂ and N₂ molecules, with no correction. The quench is many orders of magnitude faster than any real melt's, and the glass has no hydrogen or pores, so a deposited film may be denser or lighter. This composition may crystallise or unmix when it is really melted.", "check_against_measurements": "None of these values has been checked against measurements.", "atoms_in_the_cell": {"O": 54, "Si": 21, "Ta": 4, "Ti": 1}, "shows_crystalline_order": false, "formation_energy_ev_per_atom": -2.89, "r2scan_gap_ev": 3.394, "hse06_gap_ev": 4.485, "relaxation": {"converged": true, "steps": 8, "energy_change_ev": -0.262, "largest_force_left_ev_per_angstrom": 0.049}, "structure_from_the_learned_potential": {"cubic_cell_side_angstrom": 10.762, "positions_angstrom": {"O": [[2.076, 8.544, 5.634], [6.902, 7.273, 6.634], [8.918, 10.691, 2.127], [3.373, 0.092, 5.653], [3.736, 0.605, 9.302], [5.986, 8.662, 8.581], [3.11, 5.456, 0.549], [4.428, 4.922, 2.835], [1.047, 4.334, 3.983], [10.25, 1.749, 3.931], [5.653, 9.517, 4.985], [10.395, 8.252, 6.497], [4.41, 6.887, 7.572], [8.972, 9.753, 10.48], [3.607, 7.753, 9.881], [7.702, 3.262, 8.124], [1.128, 7.25, 10.745], [10.239, 6.335, 3.092], [0.691, 4.956, 1.258], [4.581, 7.3, 1.598], [9.431, 10.574, 5.476], [5.826, 3.94, 4.929], [9.646, 2.114, 6.626], [7.946, 5.335, 2.162], [7.017, 0.362, 9.385], [0.461, 1.305, 0.881], [8.61, 7.932, 1.604], [9.319, 1.45, 9.209], [5.538, 0.286, 7.119], [1.49, 5.006, 9.365], [1.763, 7.299, 7.899], [1.483, 3.834, 6.847], [8.973, 2.929, 1.584], [9.122, 9.988, 7.951], [3.35, 9.317, 7.751], [0.119, 9.114, 1.495], [6.659, 2.975, 2.729], [5.13, 9.606, 0.101], [6.874, 3.866, 0.267], [5.149, 6.508, 4.664], [2.229, 6.382, 2.82], [7.815, 2.008, 4.882], [5.375, 1.364, 4.585], [1.422, 9.964, 10.093], [0.938, 10.482, 6.939], [7.888, 7.279, 3.93], [3.152, 1.579, 0.978], [1.609, 2.385, 9.126], [4.812, 3.577, 8.787], [3.307, 4.707, 5.267], [10.215, 3.798, 8.495], [6.546, 6.003, 8.902], [2.738, 8.974, 1.265], [0.99, 6.108, 5.703]], "Si": [[10.171, 9.848, 6.733], [2.409, 9.893, 6.498], [8.603, 10.754, 9.283], [1.079, 3.746, 8.434], [4.655, 4.95, 4.448], [6.426, 2.557, 4.275], [1.074, 7.514, 6.423], [8.726, 6.678, 2.634], [1.568, 5.67, 0.053], [0.837, 5.476, 2.816], [9.296, 9.375, 1.254], [9.203, 2.631, 8.093], [1.7, 4.672, 5.47], [4.104, 8.465, 0.532], [9.296, 1.425, 5.196], [7.623, 3.792, 1.713], [3.609, 6.025, 1.975], [3.249, 7.764, 8.317], [5.008, 0.175, 5.606], [1.321, 8.813, 0.471], [5.971, 7.185, 7.985]], "Ta": [[6.423, 7.792, 4.936], [6.401, 4.121, 9.219], [2.116, 1.069, 10.429], [5.307, 10.425, 8.99]], "Ti": [[9.961, 1.483, 2.109]]}}, "structure_relaxed_by_dft": {"cubic_cell_side_angstrom": 10.762, "positions_angstrom": {"O": [[2.108, 8.573, 5.645], [6.906, 7.271, 6.614], [8.932, 10.695, 2.141], [3.379, 0.112, 5.658], [3.834, 0.677, 9.39], [6.045, 8.658, 8.592], [3.064, 5.43, 0.537], [4.392, 4.873, 2.818], [0.982, 4.35, 3.982], [10.267, 1.761, 3.928], [5.609, 9.456, 4.972], [10.407, 8.271, 6.485], [4.427, 6.934, 7.529], [9.009, 9.761, 10.487], [3.612, 7.701, 9.862], [7.677, 3.16, 8.088], [1.098, 7.256, 10.747], [10.226, 6.385, 3.102], [0.639, 4.977, 1.261], [4.616, 7.221, 1.57], [9.444, 10.587, 5.472], [5.762, 3.878, 4.933], [9.699, 2.111, 6.624], [7.955, 5.343, 2.19], [7.039, 0.382, 9.424], [0.442, 1.276, 0.884], [8.603, 7.952, 1.597], [9.355, 1.439, 9.205], [5.555, 0.219, 7.115], [1.433, 5.049, 9.351], [1.782, 7.312, 7.87], [1.419, 3.892, 6.834], [8.998, 2.958, 1.57], [9.13, 9.989, 7.952], [3.354, 9.359, 7.794], [0.137, 9.113, 1.51], [6.685, 2.97, 2.755], [5.11, 9.548, 0.068], [6.86, 3.887, 0.309], [5.103, 6.455, 4.655], [2.22, 6.355, 2.806], [7.829, 2.018, 4.916], [5.407, 1.306, 4.569], [1.487, 9.971, 10.147], [0.951, 10.484, 6.957], [7.847, 7.311, 3.917], [3.057, 1.69, 0.971], [1.6, 2.439, 9.094], [4.9, 3.574, 8.861], [3.261, 4.696, 5.253], [10.169, 3.82, 8.501], [6.568, 5.988, 8.854], [2.762, 8.872, 1.289], [0.992, 6.161, 5.657]], "Si": [[10.178, 9.869, 6.734], [2.422, 9.915, 6.517], [8.625, 10.755, 9.29], [1.032, 3.785, 8.429], [4.609, 4.887, 4.42], [6.44, 2.523, 4.286], [1.092, 7.547, 6.406], [8.711, 6.708, 2.629], [1.524, 5.682, 0.056], [0.805, 5.496, 2.809], [9.327, 9.39, 1.265], [9.205, 2.609, 8.084], [1.654, 4.699, 5.45], [4.11, 8.398, 0.521], [9.325, 1.441, 5.19], [7.638, 3.793, 1.727], [3.591, 5.99, 1.951], [3.261, 7.784, 8.304], [5.014, 0.136, 5.61], [1.346, 8.803, 0.493], [5.977, 7.2, 7.99]], "Ta": [[6.368, 7.743, 4.932], [6.488, 4.115, 9.233], [2.106, 1.117, 10.417], [5.332, 10.438, 9.02]], "Ti": [[9.963, 1.491, 2.094]]}}, "run_times": ["a learned potential's quench at 7 K/ps in LAMMPS, 4 melts to a run, 4 runs (399 atoms): 3,416 to 6,065 s each on 4 vCPUs (AMD EPYC).", "a learned potential's quench of 6 small cells in LAMMPS (80 atoms): 312 s on 4 vCPUs (AMD EPYC).", "r²SCAN relaxation, 6 runs (79 to 80 atoms): 34 to 112 s each on 16 vCPUs (AMD EPYC, Intel Xeon).", "r²SCAN single point, 6 runs (79 to 80 atoms): 6 to 11 s each on 16 vCPUs (AMD EPYC, Intel Xeon).", "HSE06 single point, 6 runs (79 to 80 atoms): 16 to 21 s each on 16 vCPUs (AMD EPYC, Intel Xeon)."]}